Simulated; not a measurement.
{"property": "energy of slip along a plane", "host": "InSb", "host_structure": "zinc-blende", "slip": "slip by 1/6[1 1 -2] on (1 1 1), in the glide set", "condition": "+2% of biaxial strain", "series": ["The slip by 1/6[1 1 -2] on (1 1 1), in the glide set in zinc-blende InSb, by biaxial strain"], "definition": "It's the generalised stacking-fault energy: the excess over the perfect crystal, for each unit of area, as the crystal above a plane slips on that below. Its highest value is the unstable fault energy, and isn't a dislocation's Peierls barrier. On the straight path the atoms and the cell relax only along the normal. No atom relaxes along the vector, and the plane keeps its smallest cell, so a lower route may exist. The strain lies in the fault's plane, and the crystal is free along the normal.", "method": "r²SCAN, with plane waves and PAW, in a leaning periodic cell of 12 atoms with no vacuum, and one slip plane in its 22 Å. The learned potential PET-MAD mapped 99 shifts, up to 0.9 Å to either side of the straight path, in the unstrained neutral crystal. It found no route over 4% lower, and r²SCAN's top fell by under 2% when it was shaken and freed sideways. The plane waves faded out smoothly about a cutoff of 360 eV, with Gaussian smearing of 0.05 eV, and energies are taken to zero width. It was relaxed on 6×6×1 k-points, and its energy is on 10×10×1. The DFT code's search for lower electronic states ran on each final structure, and included magnetic ones. HSE06, PBEsol and LDA repeated the highest points and the end as single points on r²SCAN's structures, at 300, 300 and 300 eV. The structures were scaled by 0.995 for PBEsol and 0.984 for LDA, which brings the pure host to that functional's own volume. HSE06 took the coarser mesh, and its energies add r²SCAN's change from that to the finer one. There is no spin–orbit coupling, and no vibration or temperature. Neighbours are listed out to 3.46 Å, or to 1.22 times the nearest one's distance if that is more.", "known_errors": "The energy of slip hasn't been checked against measurements. Cells half as long again moved six curves' tops by 0.3% on average. A search on a wider grid, with about four times the points, found no lower unbroken path for any of 20 curves drawn at random. The effect of strain or of carriers hasn't been checked against measurements.", "doubts": ["Some of these results are doubtful; see the notes after them."], "geometry_r2SCAN": {"vector_in_the_printed_cells_ang": [2.364, 1.365, 0.0], "its_length_ang": 2.73, "gap_between_the_atomic_planes_ang": 0.899}, "straight_path": {"highest_energy_mJ_per_m2": {"r2SCAN": 840, "HSE06": 857, "PBEsol": 822, "LDA": 874}, "agreement": "The methods agree on the sign. They span 52, or 6% of their mean size.", "its_share_of_the_vector": 0.5, "steepest_slope_r2SCAN_GPa": 10.07, "curve_r2SCAN": {"share_of_the_vector": [0.1, 0.2, 0.3, 0.4, 0.5, 0.6, 0.7, 0.8, 0.9, 1.0], "energy_mJ_per_m2": [137, 402, 639, 787, 840, 799, 660, 431, 173, 40.4], "restoring_stress_GPa": [8.64, 9.79, 7.11, 3.63, 0.22, -3.24, -6.83, -9.49, -8.4, 0.0], "expansion_along_the_normal_ang": [0.05, 0.15, 0.24, 0.3, 0.32, 0.3, 0.25, 0.17, 0.09, 0.04], "gap_on_the_mesh_eV": [0.4, 0.07, 0.01, 0.0, 0.0, 0.0, 0.0, 0.12, 0.35, 0.51], "shortest_distance_across_the_plane_ang": ["Sb–In 2.78", "Sb–In 2.73", "Sb–In 2.72", "Sb–In 2.72", "Sb–In 2.72", "Sb–In 2.72", "Sb–In 2.72", "Sb–In 2.73", "Sb–In 2.78", "Sb–In 2.88"]}, "at_the_highest_point_r2SCAN": {"on_the_coarser_mesh_mJ_per_m2": 833, "nearest_inequivalent_atoms": [{"element": "Sb", "height_ang": -4.38, "neighbours_ang": "1 In at 2.848, 3 In at 2.870", "bader_charge_e": -0.51}, {"element": "In", "height_ang": -3.49, "neighbours_ang": "1 Sb at 2.820, 3 Sb at 2.870", "bader_charge_e": 0.56}, {"element": "Sb", "height_ang": -0.67, "neighbours_ang": "2 In at 2.720, 1 In at 2.820", "bader_charge_e": -0.59}, {"element": "In", "height_ang": 0.67, "neighbours_ang": "2 Sb at 2.720, 1 Sb at 2.810", "bader_charge_e": 0.53}, {"element": "Sb", "height_ang": 3.48, "neighbours_ang": "1 In at 2.810, 3 In at 2.867", "bader_charge_e": -0.52}, {"element": "In", "height_ang": 4.36, "neighbours_ang": "1 Sb at 2.839, 3 Sb at 2.867", "bader_charge_e": 0.54}], "cell_ang": [[4.728, 0.0, 0.0], [2.364, 4.095, 0.0], [1.182, 0.682, 22.784]], "atoms_ang": ["In 2.364 1.365 0.349", "Sb 2.364 1.365 3.192", "In 4.728 2.730 4.085", "Sb 4.728 2.730 6.933", "In 7.092 4.095 7.821", "Sb 7.092 4.095 10.641", "In 3.546 2.047 11.986", "Sb 3.546 2.047 14.796", "In 5.910 3.412 15.674", "Sb 5.910 3.412 18.512", "In 1.182 0.682 19.403", "Sb 1.182 0.682 22.243"]}}, "energy_at_the_straight_path's_end_mJ_per_m2": {"r2SCAN": 40.4, "HSE06": 37.4, "PBEsol": 39.5, "LDA": 43.0}, "perfect_crystal_r2SCAN": {"space_group": "F-43m (216)", "unstrained_cell_to_which_the_indices_refer": {"a_ang": 6.555, "b_ang": 6.555, "c_ang": 6.555, "alpha": 90.0, "beta": 90.0, "gamma": 90.0}, "bulk_modulus_at_fixed_shape_and_sites_GPa": 43, "unstrained_gap_eV": 0.03, "stress_xx_yy_zz_GPa_tension_positive": [1.7, 1.7, 0.0], "atoms": [{"element": "In", "neighbours_ang": "1 Sb at 2.844, 3 Sb at 2.874", "bader_charge_e": 0.54}, {"element": "Sb", "neighbours_ang": "1 In at 2.844, 3 In at 2.874", "bader_charge_e": -0.54}]}, "notes_on_the_results": {"doubts": ["In HSE06 the DFT code warned of gap_may_close. That is a numerical caution on a cell with little or no gap, and not a finding."]}, "run_times": ["r²SCAN relaxation of the perfect crystal, in the DFT code (2 atoms): 9 s on 8 vCPUs (AMD EPYC).", "a search of paths of slip on the learned potential PET-MAD (6 atoms): 18 s on 16 vCPUs (AMD EPYC).", "r²SCAN single points of the perfect crystal, in the DFT code (12 atoms): 60 s on 8 vCPUs (Intel Xeon).", "r²SCAN relaxations and single points along a slip, in the DFT code, 2 runs (12 atoms): 43 to 499 s each on 16 vCPUs (AMD EPYC 9R45, Intel Xeon 6975P-C).", "HSE06 single points on r²SCAN's structures, in the DFT code (12 atoms): 145 s on 16 vCPUs (Intel Xeon 6975P-C).", "PBEsol search for the perfect crystal's volume, in the DFT code (2 atoms): 16 s on 8 vCPUs (Intel Xeon).", "PBEsol single points on r²SCAN's structures, in the DFT code (12 atoms): 60 s on 16 vCPUs (Intel Xeon).", "LDA search for the perfect crystal's volume, in the DFT code (2 atoms): 14 s on 8 vCPUs (Intel Xeon).", "LDA single points on r²SCAN's structures, in the DFT code (12 atoms): 44 s on 16 vCPUs (Intel Xeon 6975P-C)."]}